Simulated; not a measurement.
{"formula": "Ga4Sb2O9", "space_group": "Pbam", "property": "Bader charges", "method": {"name": "r²SCAN, with Bader's analysis of the density", "program": "our DFT code", "known_error": "In our tests on over 100 crystals, our DFT code's and VASP's mean charges of an element differed by 0.01 e in the median, and by about 0.3 e at most, in perchlorates, where our DFT code's match a calculation with all the electrons."}, "notes": ["A Bader charge is not an oxidation state: in a salt it's usually smaller, and in an alloy it also counts how the atoms share the space.", "Our own script averages the atoms' charges, and gives any maximum of the density on a bond between two like atoms of a non-metal or metalloid to those atoms.", "The values leave out spin–orbit coupling.", "The remaining notes are on the crystal's structure and ground state.", "The gap in r²SCAN is typically 20 to 30% too narrow, by our tests."], "structure": {"cell": {"a": 8.041, "b": 8.121, "c": 5.875}, "sites": [["Ga", "4e", 0, 0, 0.2418], ["Ga", "4g", 0.1523, 0.3391, 0], ["Sb", "4h", 0.1855, 0.6727, 0.5], ["O", "2c", 0, 0.5, 0], ["O", "4g", 0.1274, 0.9013, 0], ["O", "4h", 0.1431, 0.9221, 0.5], ["O", "8i", 0.1406, 0.2033, 0.2588]], "relaxed_in": "r²SCAN", "starting_structure": "a guess, made by putting other elements into another crystal's structure, and relaxing or resizing it with learned potentials"}, "values": {"mean_charges_e": {"Ga": 2.0, "Sb": 1.97, "O": -1.33}, "mean_basin_volumes_Å3": {"Ga": 7.7, "Sb": 19.8, "O": 13.5}}, "ground_state": {"method": "r²SCAN", "program": "our DFT code", "energy_above_hull_meV_per_atom": 0, "magnetic_order": "none"}, "run_times": {"this_property": ["Our DFT code, r²SCAN single point with Bader charges (30 atoms, 120 k-points): 17 s on 16 vCPUs (AMD EPYC)."]}}